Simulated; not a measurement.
{"series": "On bare MgO(100), one Mg atom takes 2 Cl and then one NMe₃ after another", "what_changes": "their number", "about": "These values are gathered from the members' own records, and the series may have further members that aren't given here. A pair of members is compared in the methods that have both. The methods disagree on it if two put it in opposite orders, each by more than any stated margin, and it's otherwise too close to tell if one is within that margin. Signs are counted likewise. A percentage is null where the mean size is within the margin. Agreement between methods doesn't show that they're right.", "quantities": [{"quantity": "the energy to take up the last ligand, in eV", "methods_and_checks": ["A model of a step in thermal atomic layer etching. Materials and reagents are varied systematically, so this pair needn't be a known or workable etch. Each value is the energy of its equation's right side less the left, so a large positive one is a very unfavourable step. What isn't in square brackets is a gas. Each gas is the one written molecule, though some would condense or form dimers, as those of Al and Ga do strongly. Plane-wave PAW DFT, with no zero-point terms. Learned potentials proposed the structures, r²SCAN+rVV10 converged them, and any other method is a single point on those. RPBE has no dispersion term, so can put a state that dispersion binds, as it does a large adsorbed molecule, far too high. This sort of step hasn't been checked against measurements on surfaces. With two or more ligands on the atom, one search alone can miss a far lower form. "], "members": [{"member": "1", "note": "[Mg with 2 Cl, 2 H] + NMe₃ → [Mg with 2 Cl and 1 NMe₃, 2 H]. NMe₃ is trimethylamine. By a learned potential, the surface with 2 Cl and 1 NMe₃ on its Mg atom and 2 H on its O atoms is metastable by about 0.5 eV.", "r²SCAN+rVV10": -0.8, "HSE06-D3(BJ)": -0.85, "rev-vdW-DF2": -0.68, "RPBE": 0.14, "ωB97M-V": -0.84}, {"member": "2", "note": "[Mg with 2 Cl and 1 NMe₃, 2 H] + NMe₃ → [Mg with 2 Cl and 2 NMe₃, 2 H]. With 2 Cl and 2 NMe₃, the Mg atom has moved 3.2 Å from its site, and is already partly removed. NMe₃ is trimethylamine. By a learned potential, the surface with 2 Cl and 2 NMe₃ on its Mg atom and 2 H on its O atoms is metastable by about 0.9 eV.", "r²SCAN+rVV10": -0.35, "HSE06-D3(BJ)": -0.29, "rev-vdW-DF2": -0.29, "RPBE": 0.36, "ωB97M-V": -0.47}], "agreement": {"margin": 0.03, "all methods but RPBE": {"on_each_member's_sign": {"agree": 2, "disagree": 0}, "on_each_pair's_order": {"agree": 1, "disagree": 0}}, "all methods": {"on_each_member's_sign": {"agree": 0, "disagree": 2}, "on_each_pair's_order": {"agree": 1, "disagree": 0}}, "HSE06-D3(BJ) against r²SCAN+rVV10": {"on_each_member's_sign": {"agree": 2, "disagree": 0}, "on_each_pair's_order": {"agree": 1, "disagree": 0}, "mean_difference": 0.005, "mean_absolute_difference_as_percent_of_the_mean_size": 9.6, "mean_absolute_difference_in_changes_between_members_as_percent_of_their_mean_size": 24.4}, "rev-vdW-DF2 against r²SCAN+rVV10": {"on_each_member's_sign": {"agree": 2, "disagree": 0}, "on_each_pair's_order": {"agree": 1, "disagree": 0}, "mean_difference": 0.09, "mean_absolute_difference_as_percent_of_the_mean_size": 15.7, "mean_absolute_difference_in_changes_between_members_as_percent_of_their_mean_size": 13.3}, "ωB97M-V against r²SCAN+rVV10": {"on_each_member's_sign": {"agree": 2, "disagree": 0}, "on_each_pair's_order": {"agree": 1, "disagree": 0}, "mean_difference": -0.08, "mean_absolute_difference_as_percent_of_the_mean_size": 13.9, "mean_absolute_difference_in_changes_between_members_as_percent_of_their_mean_size": 17.8}, "RPBE against r²SCAN+rVV10": {"on_each_member's_sign": {"agree": 0, "disagree": 2}, "on_each_pair's_order": {"agree": 1, "disagree": 0}, "mean_difference": 0.825, "mean_absolute_difference_as_percent_of_the_mean_size": 143.5, "mean_absolute_difference_in_changes_between_members_as_percent_of_their_mean_size": 51.1}}}, {"quantity": "the energy for the atom to leave with its ligands, in eV", "methods_and_checks": ["A model of a step in thermal atomic layer etching. Materials and reagents are varied systematically, so this pair needn't be a known or workable etch. Each value is the energy of its equation's right side less the left, so a large positive one is a very unfavourable step. What isn't in square brackets is a gas. Each gas is the one written molecule, though some would condense or form dimers, as those of Al and Ga do strongly. Plane-wave PAW DFT, with no zero-point terms. Learned potentials proposed the structures, r²SCAN+rVV10 converged them, and any other method is a single point on those. RPBE has no dispersion term, so can put a state that dispersion binds, as it does a large adsorbed molecule, far too high. This sort of step hasn't been checked against measurements on surfaces. With two or more ligands on the atom, one search alone can miss a far lower form. "], "members": [{"member": "1", "note": "[Mg with 2 Cl and 1 NMe₃, 2 H] → [vacancy, 2 H] + MgCl₂(NMe₃). By a learned potential, the surface with 2 Cl and 1 NMe₃ on its Mg atom and 2 H on its O atoms is metastable by about 0.5 eV.", "r²SCAN+rVV10": 2.82, "HSE06-D3(BJ)": 3.31, "rev-vdW-DF2": 2.42, "RPBE": 1.03, "ωB97M-V": 2.78}, {"member": "2", "note": "[Mg with 2 Cl and 2 NMe₃, 2 H] → [vacancy, 2 H] + MgCl₂(NMe₃)₂. With 2 Cl and 2 NMe₃, the Mg atom has moved 3.2 Å from its site, and is already partly removed. By a learned potential, the surface with 2 Cl and 2 NMe₃ on its Mg atom and 2 H on its O atoms is metastable by about 0.9 eV.", "r²SCAN+rVV10": 1.9, "HSE06-D3(BJ)": 2.36, "rev-vdW-DF2": 1.57, "RPBE": 0.01, "ωB97M-V": 1.98}], "agreement": {"margin": 0.03, "all methods but RPBE": {"on_each_member's_sign": {"agree": 2, "disagree": 0}, "on_each_pair's_order": {"agree": 1, "disagree": 0}}, "all methods": {"on_each_member's_sign": {"agree": 1, "disagree": 0, "too_close_to_tell": 1}, "on_each_pair's_order": {"agree": 1, "disagree": 0}}, "HSE06-D3(BJ) against r²SCAN+rVV10": {"on_each_member's_sign": {"agree": 2, "disagree": 0}, "on_each_pair's_order": {"agree": 1, "disagree": 0}, "mean_difference": 0.475, "mean_absolute_difference_as_percent_of_the_mean_size": 20.1, "mean_absolute_difference_in_changes_between_members_as_percent_of_their_mean_size": 3.3}, "rev-vdW-DF2 against r²SCAN+rVV10": {"on_each_member's_sign": {"agree": 2, "disagree": 0}, "on_each_pair's_order": {"agree": 1, "disagree": 0}, "mean_difference": -0.365, "mean_absolute_difference_as_percent_of_the_mean_size": 15.5, "mean_absolute_difference_in_changes_between_members_as_percent_of_their_mean_size": 7.6}, "ωB97M-V against r²SCAN+rVV10": {"on_each_member's_sign": {"agree": 2, "disagree": 0}, "on_each_pair's_order": {"agree": 1, "disagree": 0}, "mean_difference": 0.02, "mean_absolute_difference_as_percent_of_the_mean_size": 2.5, "mean_absolute_difference_in_changes_between_members_as_percent_of_their_mean_size": 13.0}, "RPBE against r²SCAN+rVV10": {"on_each_member's_sign": {"agree": 1, "disagree": 0, "too_close_to_tell": 1}, "on_each_pair's_order": {"agree": 1, "disagree": 0}, "mean_difference": -1.84, "mean_absolute_difference_as_percent_of_the_mean_size": 78.0, "mean_absolute_difference_in_changes_between_members_as_percent_of_their_mean_size": 10.9}}}, {"quantity": "the energy of the whole removal from this site, in eV", "methods_and_checks": ["A model of a step in thermal atomic layer etching. Materials and reagents are varied systematically, so this pair needn't be a known or workable etch. Each value is the energy of its equation's right side less the left, so a large positive one is a very unfavourable step. What isn't in square brackets is a gas. Each gas is the one written molecule, though some would condense or form dimers, as those of Al and Ga do strongly. Plane-wave PAW DFT, with no zero-point terms. Learned potentials proposed the structures, r²SCAN+rVV10 converged them, and any other method is a single point on those. RPBE has no dispersion term, so can put a state that dispersion binds, as it does a large adsorbed molecule, far too high. This sort of step hasn't been checked against measurements on surfaces. With two or more ligands on the atom, one search alone can miss a far lower form. "], "members": [{"member": "1", "note": "[surface] + 2 HCl + NMe₃ → [vacancy, 2 H] + MgCl₂(NMe₃).", "r²SCAN+rVV10": -0.35, "HSE06-D3(BJ)": -0.11, "rev-vdW-DF2": -0.24, "RPBE": -0.17, "ωB97M-V": -0.31}, {"member": "2", "note": "[surface] + 2 HCl + 2 NMe₃ → [vacancy, 2 H] + MgCl₂(NMe₃)₂.", "r²SCAN+rVV10": -1.62, "HSE06-D3(BJ)": -1.34, "rev-vdW-DF2": -1.38, "RPBE": -0.84, "ωB97M-V": -1.59}], "agreement": {"margin": 0.03, "all methods but RPBE": {"on_each_member's_sign": {"agree": 2, "disagree": 0}, "on_each_pair's_order": {"agree": 1, "disagree": 0}}, "all methods": {"on_each_member's_sign": {"agree": 2, "disagree": 0}, "on_each_pair's_order": {"agree": 1, "disagree": 0}}, "HSE06-D3(BJ) against r²SCAN+rVV10": {"on_each_member's_sign": {"agree": 2, "disagree": 0}, "on_each_pair's_order": {"agree": 1, "disagree": 0}, "mean_difference": 0.26, "mean_absolute_difference_as_percent_of_the_mean_size": 26.4, "mean_absolute_difference_in_changes_between_members_as_percent_of_their_mean_size": 3.1}, "rev-vdW-DF2 against r²SCAN+rVV10": {"on_each_member's_sign": {"agree": 2, "disagree": 0}, "on_each_pair's_order": {"agree": 1, "disagree": 0}, "mean_difference": 0.175, "mean_absolute_difference_as_percent_of_the_mean_size": 17.8, "mean_absolute_difference_in_changes_between_members_as_percent_of_their_mean_size": 10.2}, "ωB97M-V against r²SCAN+rVV10": {"on_each_member's_sign": {"agree": 2, "disagree": 0}, "on_each_pair's_order": {"agree": 1, "disagree": 0}, "mean_difference": 0.035, "mean_absolute_difference_as_percent_of_the_mean_size": 3.6, "mean_absolute_difference_in_changes_between_members_as_percent_of_their_mean_size": 0.8}, "RPBE against r²SCAN+rVV10": {"on_each_member's_sign": {"agree": 2, "disagree": 0}, "on_each_pair's_order": {"agree": 1, "disagree": 0}, "mean_difference": 0.48, "mean_absolute_difference_as_percent_of_the_mean_size": 48.7, "mean_absolute_difference_in_changes_between_members_as_percent_of_their_mean_size": 47.2}}}, {"quantity": "the energy of the whole removal from the bulk crystal, in eV", "methods_and_checks": ["A model of a step in thermal atomic layer etching. Materials and reagents are varied systematically, so this pair needn't be a known or workable etch. Each value is the energy of its equation's right side less the left, so a large positive one is a very unfavourable step. What isn't in square brackets is a gas. Each gas is the one written molecule, though some would condense or form dimers, as those of Al and Ga do strongly. Plane-wave PAW DFT, with no zero-point terms. Learned potentials proposed the structures, r²SCAN+rVV10 converged them, and any other method is a single point on those. RPBE has no dispersion term, so can put a state that dispersion binds, as it does a large adsorbed molecule, far too high. This sort of step hasn't been checked against measurements on surfaces. With two or more ligands on the atom, one search alone can miss a far lower form. "], "members": [{"member": "1", "note": "[Mg's share of the crystal] + 2 HCl + NMe₃ → MgCl₂(NMe₃) + H₂O.", "r²SCAN+rVV10": 0.1, "HSE06-D3(BJ)": 0.26, "rev-vdW-DF2": 0.02, "RPBE": -0.39, "ωB97M-V": 0.07}, {"member": "2", "note": "[Mg's share of the crystal] + 2 HCl + 2 NMe₃ → MgCl₂(NMe₃)₂ + H₂O.", "r²SCAN+rVV10": -1.17, "HSE06-D3(BJ)": -0.98, "rev-vdW-DF2": -1.12, "RPBE": -1.05, "ωB97M-V": -1.2}], "agreement": {"margin": 0.03, "all methods but RPBE": {"on_each_member's_sign": {"agree": 1, "disagree": 0, "too_close_to_tell": 1}, "on_each_pair's_order": {"agree": 1, "disagree": 0}}, "all methods": {"on_each_member's_sign": {"agree": 1, "disagree": 1}, "on_each_pair's_order": {"agree": 1, "disagree": 0}}, "HSE06-D3(BJ) against r²SCAN+rVV10": {"on_each_member's_sign": {"agree": 2, "disagree": 0}, "on_each_pair's_order": {"agree": 1, "disagree": 0}, "mean_difference": 0.175, "mean_absolute_difference_as_percent_of_the_mean_size": 27.6, "mean_absolute_difference_in_changes_between_members_as_percent_of_their_mean_size": 2.4}, "rev-vdW-DF2 against r²SCAN+rVV10": {"on_each_member's_sign": {"agree": 1, "disagree": 0, "too_close_to_tell": 1}, "on_each_pair's_order": {"agree": 1, "disagree": 0}, "mean_difference": -0.015, "mean_absolute_difference_as_percent_of_the_mean_size": 10.2, "mean_absolute_difference_in_changes_between_members_as_percent_of_their_mean_size": 10.2}, "ωB97M-V against r²SCAN+rVV10": {"on_each_member's_sign": {"agree": 2, "disagree": 0}, "on_each_pair's_order": {"agree": 1, "disagree": 0}, "mean_difference": -0.03, "mean_absolute_difference_as_percent_of_the_mean_size": 4.7, "mean_absolute_difference_in_changes_between_members_as_percent_of_their_mean_size": 0.0}, "RPBE against r²SCAN+rVV10": {"on_each_member's_sign": {"agree": 1, "disagree": 1}, "on_each_pair's_order": {"agree": 1, "disagree": 0}, "mean_difference": -0.185, "mean_absolute_difference_as_percent_of_the_mean_size": 48.0, "mean_absolute_difference_in_changes_between_members_as_percent_of_their_mean_size": 48.0}}}]}